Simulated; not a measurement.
{"formula": "Ba4Hf3TiO12", "space_group": "Amm2", "property": "surface energy and band edges", "of": {"face": "(2 1 1)", "terminations": ["Hf2O4, with Ba2O2 at 0.92 Å and Ti at 1.71 Å beneath it as cut", "Ba2O2, with HfO4 at 0.92 Å beneath it as cut"]}, "method": {"name": "r²SCAN on a slab", "program": "dft"}, "notes": ["The cut breaks 26.1 Ba–O (2.83 to 3.07 Å), 6.5 Hf–O (2.08 to 2.10 Å) and 1.3 Ti–O (2.34 Å) bonds per nm², for the two new faces together.", "The slab's two sides differ, so its energy and stress are their means, and any pair of numbers is in the order of the terminations.", "The slab is bare and stoichiometric. A learned potential (PET-OMat) chose its cut.", "The values leave out spin–orbit coupling.", "The remaining notes are on the crystal's structure and ground state.", "In a wide-gap oxide of Ti, V, Nb, Ta, Mo or W, the gap in r²SCAN is typically 0 to 15% below the measured edge of absorption, by our tests."], "caution": "Some of these results are doubtful; see the notes after them.", "structure": {"cell": {"a": 16.438, "b": 5.881, "c": 5.898}, "sites": [["Ba", "4c", 0.1272, 0, 0], ["Ba", "4c", 0.3808, 0, 0.0103], ["Hf", "2a", 0, 0, 0.4995], ["Hf", "4c", 0.2543, 0, 0.501], ["Ti", "2b", 0.5, 0, 0.5349], ["O", "4c", 0.1273, 0, 0.4989], ["O", "4c", 0.3822, 0, 0.4903], ["O", "4d", 0, 0.2501, 0.2495], ["O", "4e", 0.5, 0.2382, 0.7372], ["O", "8f", 0.2539, 0.2497, 0.7497]], "relaxed_in": "r²SCAN", "starting_structure": "a guess, made by putting other elements into another crystal's structure, and relaxing or resizing it with learned potentials", "slab": {"atoms": 100, "thickness_A": 18.6, "surface_cell": {"a": 4.16, "b": 18.43, "gamma": 89.9}}}, "values": {"mean_surface_energy_J_per_m2": null, "ionisation_energy_eV": null, "electron_affinity_eV": null}, "ground_state": {"method": "r²SCAN", "program": "dft", "energy_above_hull_meV_per_atom": 2, "magnetic_order": "none"}, "notes_on_the_results": {"notes": ["Those differ slightly, which adds to the error of any difference between the runs, and can by itself fail a check.", "As cut, the slab has an electric field inside, from a polar cut or from charge that passes between its sides, and it wasn't relaxed. Another termination of this face needn't have one. Such a field tilts a slab's levels, and makes its energy depend on its thickness. So its figures are unreliable, and none is given as a value."], "on_the_method": {"known_error": "None applies, since it gives no value."}}, "run_times": {"this_property": ["The learned potential PET-OMat, first guess at the structure, which DFT may not use (20 atoms): 7 s on 4 vCPUs (AMD EPYC).", "The learned potential PET-OMat, screening and relaxations of candidate slabs, 4 runs (at most 128 atoms): from 78 s (1 face) to 8.5 min (14 faces) on 16 vCPUs, summing to 15 min.", "r²SCAN single point, 22 runs: from 16 s (40 atoms, 25 k-points, cell with vacuum) to 19 min (100 atoms, 52 k-points, cell with vacuum) on 16 vCPUs, summing to 1.9 h.", "r²SCAN single point, 8 runs (20 atoms): from 18 s (9 k-points, cell with vacuum) to 89 s (60 k-points) on 4 vCPUs (Intel Xeon), summing to 7.5 min.", "r²SCAN single point, 2 runs (200 atoms, 28 k-points, cell with vacuum): 22 to 23 min each on 32 vCPUs (Intel Xeon).", "r²SCAN relaxation in a fixed cell, 6 runs (cell with vacuum): from 15 s (20 atoms, 16 k-points, 7 steps) to 3.4 min (100 atoms, 4 k-points, 8 steps) on 16 vCPUs (Intel Xeon), summing to 5.8 min.", "r²SCAN single point with band energies, 3 runs (cell with vacuum): from 60 s (40 atoms, 25 k-points, bands at 34 k-points) to 7.5 min (100 atoms, 10 k-points, bands at 26 k-points) on 16 vCPUs (Intel Xeon), summing to 10 min.", "r²SCAN single point with band energies (20 atoms, 32 k-points, bands at 1 k-point): 36 s on 4 vCPUs (Intel Xeon).", "HSE06 single point with band energies (20 atoms, 32 k-points, bands at 1 k-point): 16 s on 16 vCPUs (AMD EPYC).", "HSE06 single point, 3 runs (cell with vacuum): from 29 s (20 atoms, 9 k-points) to 2.7 min (60 atoms, 3 k-points) on 16 vCPUs, summing to 3.7 min.", "r²SCAN single point, 2 runs (100 atoms, cell with vacuum): 11 min (10 k-points) and 39 min (52 k-points) on 16 vCPUs (Intel Xeon).", "Together these used 77 vCPU-hours.", "These runs were for 9 cuts of its faces together."]}}